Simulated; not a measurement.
{"formula": "Fr4CuSb2Cl12", "space_group": "C2/m", "property": "orbital make-up of the electronic states", "method": {"name": "r²SCAN+rVV10, with Löwdin's projections of the states", "program": "our DFT code", "known_error": "In our tests on 61 crystals, our DFT code and VASP agreed within 0.05 eV on a centre and 1 point on a share nine times in ten, but another choice of orbitals often changes a share by 10 to 60% of itself, and typically moves a centre by 0.1 eV, or by 0.3 for an early metal's d and 0.7 for a metal's p."}, "notes": ["Our DFT code projects the states on free atoms' orbitals, made orthogonal by Löwdin's method, and our own script averages over energy, so counts and shares are approximate.", "A shell's centre is the mean energy of the middle 80% of its filled states, over all its element's atoms, and its marks are the means around their 10% and 90% points. Its count includes its share of the bonds, so a formally empty shell has one too.", "Energies are from the Fermi level, and states are counted down to −12 eV, or −17 for Sb 5s, Sb 5p and Cl 3p. A shell may have gaps between its marks, so its centre is a mean and needn't be a level. Weight in a distant band can pull a mark far out, and the centre too.", "Densities of states are of both spins, and are converged to about 5%, except beside narrow peaks and in dips. Those at the Fermi level are averaged over about 0.1 eV, so beside a steep edge they take in its tail.", "The empty d shell of Fr isn't projected on, though those of Ca, Sr and Ba are. So the other atoms' figures take in part of that weight, and can read up to about a fifth higher than they would beside one of those three.", "The rest of the states lies in shells that aren't named, such as most elements' outer s, or in no orbital, as between the atoms. Most metals' empty p shells aren't projected on, so their neighbours' counts and shares take in part of that weight.", "These states are calculated without spin–orbit coupling, which would split Sb 5p.", "The remaining notes are on the crystal's structure and ground state.", "Nearly all the compounds of Fr from which the hull is built are copies of like elements' compounds, so a missing competing phase is likelier than usual.", "Without a U, r²SCAN+rVV10 can turn an insulating oxide or halide with moments into a metal.", "r²SCAN+rVV10 can give a metal moments that are too large, or that the real one lacks, and can choose the wrong order."], "caution": "The crystal's structure or ground state is in some doubt; see the notes after the results.", "structure": {"cell": {"a": 13.045, "b": 7.335, "c": 13.015, "beta": 111.83}, "sites": [["Fr", "4i", 0.1227, 0, 0.3735], ["Fr", "4i", 0.3741, 0, 0.1232], ["Cu", "2a", 0, 0, 0], ["Sb", "4i", 0.2535, 0, 0.7488], ["Cl", "4i", 0.1286, 0, 0.87], ["Cl", "4i", 0.37, 0, 0.6272], ["Cl", "8j", 0.1121, 0.2247, 0.113], ["Cl", "8j", 0.1333, 0.2395, 0.6309]], "relaxed_in": "r²SCAN+rVV10", "starting_structure": "a guess, made by putting other elements into another crystal's structure, with its cell estimated from like compounds, by learned potentials and a fit to DFT's volumes"}, "values": {"filled_shells": {"Cu 3d": {"electrons_per_atom": 9.5, "centre_eV": -1.98, "lower_mark_eV": -3.9, "upper_mark_eV": -1.0}, "Sb 5s": {"electrons_per_atom": 1.9, "centre_eV": -8.12, "lower_mark_eV": -13.7, "upper_mark_eV": -1.0}, "Sb 5p": {"electrons_per_atom": 2.0, "centre_eV": null, "lower_mark_eV": null, "upper_mark_eV": -3.1}, "Cl 3p": {"electrons_per_atom": 5.5, "centre_eV": -3.01, "lower_mark_eV": -5.1, "upper_mark_eV": -1.9}}, "states_at_the_fermi_level_per_eV_per_atom": 0.11, "mean_states_per_eV_per_atom_in_ranges_from_the_fermi_level": {"−1.5 to 0 eV": 0.25, "−0.3 to 0 eV": 0.12, "0 to 0.3 eV": 0.11, "0 to 1.5 eV": 0.035}, "shares_at_the_fermi_level_percent": {"Cl 3p": 52, "Cu 3d": 33, "Sb 5s": 11, "Sb 5p": 2, "the rest": 3}, "states_at_the_fermi_level_per_eV_per_atom_of_its_element": {"Cu 3d": 0.7, "Sb 5s": 0.12, "Sb 5p": 0.022, "Cl 3p": 0.092}}, "ground_state": {"method": "r²SCAN+rVV10", "program": "our DFT code", "energy_above_hull_meV_per_atom": 0, "magnetic_order": "ferromagnetic", "kind_of_order_is_decided_in_this_method": false}, "notes_on_the_results": {"notes": ["Part of Sb 5p lies far down, among the s bands, which pull its lower mark down to −15.4 eV, and can pull its centre too, which comes out at −6.29 eV, so neither is given as a value.", "Within 1.5 eV of the Fermi level the density of states, per eV and atom and averaged over about 0.1 eV, is highest (1.03) at the lower end of that range. Within 1.5 eV of the Fermi level it is lowest (0.000) at the upper end of that range.", "The remaining notes are on the crystal's structure and ground state.", "The magnetic order is undecided, since no order with opposed spins was tried.", "The ground state's Fermi level lies about 0.5 eV below a gap of about 2.0 eV, with 1 hole between them for every 19 atoms."]}, "run_times": {"this_property": ["Our DFT code, r²SCAN+rVV10 single point with density of states, 2 runs (19 atoms, 11×11×11 k-mesh for the density of states, spin-polarised): 21 min (6×6×6 k-mesh) and 36 min (9×9×9 k-mesh) on 16 vCPUs (Intel Xeon)."]}}